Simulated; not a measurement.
{"series": "Adsorption of CO2 on the hydroxylated (100) faces of Si and Ge", "what_changes": "the share of Ge", "about": "These values are gathered from the members' own records, and the series may have further members that aren't given here. A pair of members is compared in the methods that have both. The methods disagree on it if two put it in opposite orders, each by more than any stated margin, and it's otherwise too close to tell if one is within that margin. Signs are counted likewise. A percentage is null where the mean size is within the margin. Agreement between methods doesn't show that they're right.", "quantities": [{"quantity": "adsorption energy, in eV", "methods_and_checks": ["Plane-wave PAW DFT, with one adsorbate in a periodic slab's cell. A learned potential proposed the poses, r²SCAN+rVV10 relaxed the best, and the other functionals took its lowest structure, which they relaxed again on metals and left as it was elsewhere, so another form may be lower in them. Each value is for the lowest structure found in which the adsorbate stays whole, counted from the clean slab and the free adsorbate, and is negative for binding. A member that reacted in every start, or in effect in its lowest structure, is missing. Reactions weren't searched for and no barrier was calculated, so a member with no remark on a lower product may be only metastable too. Members can also differ in their cell, as each one's coverage shows, and unlike surfaces in their slab's thickness and in how fully they're ended."], "members": [{"member": "Si(100)-(2×1), with one OH and one H on each dimer, and every OH on the same side of the row", "note": "0.8 per nm²; hydrogen-bonded; counted from a metastable form of the clean slab; the search also met a lower product of a reaction, at -0.69 eV in r²SCAN+rVV10; its class is unchecked against measurements", "r²SCAN+rVV10": -0.31, "rev-vdW-DF2": -0.26, "RPBE-D3": -0.23, "HSE06-D3": -0.29, "ωB97M-V": -0.31}, {"member": "Si₀.₅Ge₀.₅(100), with OH on each dimer's Si and H on its Ge, on alternate sides of the row", "note": "0.8 per nm²; hydrogen-bonded; the search also met a lower product of a reaction, at -0.70 eV in r²SCAN+rVV10; its class is unchecked against measurements", "r²SCAN+rVV10": -0.35, "rev-vdW-DF2": -0.29, "RPBE-D3": -0.27, "HSE06-D3": -0.34, "ωB97M-V": -0.35}, {"member": "Ge(100)-(2×1), with one OH and one H on each dimer, and every OH on the same side of the row", "note": "0.8 per nm²; hydrogen-bonded; its class is unchecked against measurements", "r²SCAN+rVV10": -0.33, "rev-vdW-DF2": -0.27, "RPBE-D3": -0.25, "HSE06-D3": -0.31, "ωB97M-V": -0.33}], "agreement": {"margin": 0.05, "all methods": {"on_each_member's_sign": {"agree": 3, "disagree": 0}, "on_each_pair's_order": {"agree": 0, "disagree": 0, "too_close_to_tell": 3}}, "rev-vdW-DF2 against r²SCAN+rVV10": {"on_each_member's_sign": {"agree": 3, "disagree": 0}, "on_each_pair's_order": {"agree": 0, "disagree": 0, "too_close_to_tell": 3}, "mean_difference": 0.0567, "mean_absolute_difference_as_percent_of_the_mean_size": 17.2, "mean_absolute_difference_in_changes_between_members_as_percent_of_their_mean_size": null}, "RPBE-D3 against r²SCAN+rVV10": {"on_each_member's_sign": {"agree": 3, "disagree": 0}, "on_each_pair's_order": {"agree": 0, "disagree": 0, "too_close_to_tell": 3}, "mean_difference": 0.08, "mean_absolute_difference_as_percent_of_the_mean_size": 24.2, "mean_absolute_difference_in_changes_between_members_as_percent_of_their_mean_size": null}, "HSE06-D3 against r²SCAN+rVV10": {"on_each_member's_sign": {"agree": 3, "disagree": 0}, "on_each_pair's_order": {"agree": 0, "disagree": 0, "too_close_to_tell": 3}, "mean_difference": 0.0167, "mean_absolute_difference_as_percent_of_the_mean_size": 5.1, "mean_absolute_difference_in_changes_between_members_as_percent_of_their_mean_size": null}, "ωB97M-V against r²SCAN+rVV10": {"on_each_member's_sign": {"agree": 3, "disagree": 0}, "on_each_pair's_order": {"agree": 0, "disagree": 0, "too_close_to_tell": 3}, "mean_difference": 0.0, "mean_absolute_difference_as_percent_of_the_mean_size": 0.0, "mean_absolute_difference_in_changes_between_members_as_percent_of_their_mean_size": null}}}]}